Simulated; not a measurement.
{"property": "local vibrational modes of a defect", "host": "cubic BN", "formula": "BN", "defect": "Si on a site of B paired with a vacancy of B", "symbol": "Si_B–v_B", "charge": "+1", "space_group_of_the_host": "F-43m", "series": ["Local modes of Si on a site of B paired with another defect, in cubic BN", "Local modes of Si_B–v_B in cubic BN, by charge", "Local modes of Si_B–v_B(+1) across hosts"], "method": "Every value is calculated by DFT, and not measured, in the plane-wave PAW program VASP 6.6.1, and is in the meta-GGA r²SCAN unless it's under another method's name. The cell has 96 sites, on the lattice of r²SCAN in our DFT code, with one mean-value k-point, a cutoff of 500 eV and the PAW files B_GW, N_GW_new and Si. Its charge has a uniform background, and its forces no correction for that. Each run began with a rough one in PBEsol, from neutral atoms, whose mismatch in charge can set off a BRMIX warning there. The form and spin that it starts from were the lowest at this charge in HSE06, in a search of many sites, shapes and spins in our DFT code, on an earlier build, in which this charge is stable for some Fermi levels. That leaves out states whose carrier spreads into the host's bands. Such a search misses a lower form in about 4% of cases. r²SCAN relaxed that start, and moved the light atom (Si#1) by ±0.02 Å along three axes. The other force constants began as the perfect supercell's in r²SCAN, with guessed springs for new bonds. Those that a local mode needs were then calculated, by further moves along it, until at least 95% of it lay along calculated moves. That analysis is by our own code. To compare methods, the screened hybrid HSE06 and the GGAs PBEsol and RPBE were each set to relax the defect in that cell, and to move one light atom there along its stiffest axis. All keep that one lattice. Each method's own would change its values. There is no dispersion term, spin–orbit coupling, temperature or zero-point expansion of the lattice.", "lab_check": "For modes of heavier atoms, r²SCAN passed a check against 45 measured lines in semiconductors, with none in an oxide. It found no mode for one. Its harmonic values of the rest were 2.0% off on average and 9% at worst, and its changes between defects in one host were 8% off, with the right sign in 269 of the 270 that were over 3%. HSE06 was about 2% off, and PBEsol and RPBE 3 to 4% too low. Over both H and heavier atoms, 45 isotope shifts were 4.6% off. Most of the measured lines were read in abstracts, reviews and tables, and no mode in a gap of the host's bands was among them.", "known_error": "In 95 defects in oxides, nitrides and other crystals with wide gaps, a cell of about twice this size changed local modes by 0.5% on average and 2.6% at most, but for one that relaxed otherwise. A 2×2×2 k-mesh changed those of about 120 defects by 0.2% on average and 3% at most. Harder PAW files at 950 eV changed 115 defects' modes by 0.5% on average and 7% at most. Moving every atom changed three defects' by at most 0.2%. A mode near a band's edge can count as local in one cell and not in another, and one can be missed if it's weakly localised, above all in a gap, or if it lies mostly on a displaced neighbour. Under 1,000 cm⁻¹ HSE06's values, which come from its forces, are now and then rough. ", "definitions": "A local mode here lies outside the perfect crystal's phonon bands (over 1% above their top, or in a gap and 2.5% clear of them), and has at least 30% of its kinetic energy on the light atoms and their neighbours. The defect's other atoms may have modes of their own, which are given apart, and only where they were calculated and lie over 2% above the bands. The point group is that of the atoms within about 3 Å of the defect, to 0.05 Å. Modes that it makes degenerate are given as one, at their mean, since the cell's shape and its k-points can split them, and can lower the point group too. Wavenumbers are harmonic unless they're called anharmonic, and are for each element's commonest isotope. Whether a mode shows in infrared absorption or Raman scattering isn't calculated. A light atom's force constants and own wavenumbers are with every other atom held, along its three principal axes, and aren't lines of a spectrum. Its quartiles are those of the wavenumbers among which its kinetic energy along that axis is shared once all atoms move. Inside the host's bands these are rough, since they rest mostly on the perfect crystal's force constants, and are no sharp lines. A small v is a vacancy.", "notes": ["In the search another spin lay within about 0.1 eV, so its spin is undecided."], "structure_in_r²SCAN": {"shape": "One Si lies on a 4-fold site of B, with 4 N at 1.65 to 1.71 Å. A 4-fold site of B is empty, 2.49 Å from the Si.", "point_group": "Cs", "atoms_Å": {"Si#1": "0.000 0.000 0.000", "N#2": "0.910 -0.907 -1.031", "N#3": "-1.007 -0.930 0.980", "N#4": "0.927 1.010 0.979", "N#5": "-1.001 1.004 -0.952", "N#6": "2.740 -2.748 -0.993", "N#7": "0.759 -2.760 1.013", "N#8": "2.755 -0.758 1.010"}, "largest_force_left_eV/Å": 0.008}, "electrons_in_r²SCAN": {"net_spin_μB": 3, "moments_in_the_atoms'_spheres_μB": {"N#2": 0.27, "N#6": 0.56, "N#7": 0.52, "N#8": 0.55}, "least_gap_within_one_spin_at_the_k_point_eV": 1.32, "energies_of_other_net_spins_above_it_unrelaxed_eV": {"1 μB": 0.11, "5 μB": 5.79}}, "top_of_the_host's_phonon_bands_in_r²SCAN": "1312 cm⁻¹, from the force constants of a perfect cell of 216 sites. Those lack the long-range field of the longest longitudinal optical waves, which may lie higher, or in a gap. Without that field a gap among the optical bands can also close, and a mode in it then isn't listed.", "local_modes": "In r²SCAN none was found about Si#1, whose motion is shared among the host's own modes, or only weakly localised.", "light_atoms_in_r²SCAN": [{"atom": "Si#1", "neighbours_Å": {"N#2": 1.648, "N#4": 1.685, "N#3": 1.685, "N#5": 1.708}, "principal_axes": [{"axis": "-0.38 0.38 0.84", "force_constant_eV/Å²": 51.9, "own_wavenumber_cm⁻¹": 710, "quartiles_cm⁻¹": [380, 540, 960]}, {"axis": "0.71 0.70 0.00", "force_constant_eV/Å²": 48.2, "own_wavenumber_cm⁻¹": 684, "quartiles_cm⁻¹": [390, 550, 880]}, {"axis": "-0.59 0.60 -0.54", "force_constant_eV/Å²": 40.6, "own_wavenumber_cm⁻¹": 628, "quartiles_cm⁻¹": [380, 430, 740]}]}], "own_wavenumber_of_Si#1_along_its_stiffest_axis": {"by_method_cm⁻¹": {"r²SCAN": 710, "HSE06": 709, "PBEsol": 696, "RPBE": 699}, "methods'_range_as_%_of_their_mean": 2.0}, "bonds_by_method_Å": {"mean from Si#1 to N#2, N#4, N#3 and N#5": {"r²SCAN": 1.681, "HSE06": 1.684, "PBEsol": 1.69, "RPBE": 1.688}}, "host_crystal": {"primitive_cell_Å": ["1.8049 -1.8049 0.0000", "-1.8049 0.0000 -1.8049", "1.8049 1.8049 0.0000"], "supercell_matrices": {"96 sites": [[2, -2, 0], [4, 3, 3], [-2, 1, 3]]}}, "run_times": ["r²SCAN relaxation, force constants and local modes, in VASP, in the small cell (95 atoms): 843 s on 16 vCPUs (AMD EPYC).", "HSE06 relaxation and displacements, in VASP, in the small cell (95 atoms): 1,024 s on 32 vCPUs (AMD EPYC).", "PBEsol relaxation and displacements, in VASP, in the small cell (95 atoms): 205 s on 16 vCPUs (AMD EPYC).", "RPBE relaxation and displacements, in VASP, in the small cell (95 atoms): 309 s on 16 vCPUs (Intel Xeon).", "r²SCAN single point at another spin, in VASP, in the small cell, 2 runs (95 atoms): 103 to 114 s each on 16 vCPUs (AMD EPYC)."]}